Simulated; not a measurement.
{"formula": "Ba3AcInS6", "space_group": "R-3c", "property": "orbital make-up of the electronic states", "method": {"name": "r²SCAN+rVV10, with Löwdin's projections of the states", "program": "our DFT code", "known_error": "In our tests on 61 crystals, our DFT code and VASP agreed within 0.05 eV on a centre and 1 point on a share nine times in ten, but another choice of orbitals often changes a share by 10 to 60% of itself, and typically moves a centre by 0.1 eV, or by 0.3 for an early metal's d and 0.7 for a metal's p."}, "notes": ["Our DFT code projects the states on free atoms' orbitals, made orthogonal by Löwdin's method, and our own script averages over energy, so counts and shares are approximate.", "A shell's centre is the mean energy of the middle 80% of its filled states, over all its element's atoms, and its marks are the means around their 10% and 90% points. Its count includes its share of the bonds, so a formally empty shell has one too.", "Energies are from the valence-band top, and states are counted down to −12 eV, or −17 for Ba 5p, In 5s, In 5p, Ac 6d and S 3p. A shell may have gaps between its marks, so its centre is a mean and needn't be a level. Weight in a distant band can pull a mark far out, and the centre too.", "The shares of the highest filled and the lowest empty state are means over any states that are degenerate with them. Those within 0.3 eV can differ, since a flatter band nearby can outweigh that state.", "The rest of the states lies in shells that aren't named, such as most elements' outer s, or in no orbital, as between the atoms. Most metals' empty p shells aren't projected on, so their neighbours' counts and shares take in part of that weight.", "The empty d shell of Ba is projected on for the shares, and not for the counts.", "The d shells of Ba and Ac are wide enough to take in part of the neighbours' states, so their weight in the filled states can be too high.", "The f shell of Ac is empty in the free atom, so its count is mixed in from other states, and its weight in the filled states depends much on the projection.", "These states are calculated without spin–orbit coupling, which would split Ba 5p and In 5p.", "The remaining notes are on the crystal's structure and ground state.", "The gap in r²SCAN+rVV10 is typically 20 to 30% too narrow, by our tests."], "values": {"filled_shells": {"Ba 5p": {"electrons_per_atom": 6.0, "centre_eV": -11.76, "lower_mark_eV": -12.4, "upper_mark_eV": -10.6}, "In 5s": {"electrons_per_atom": 0.9, "centre_eV": -5.68, "lower_mark_eV": -12.0, "upper_mark_eV": -4.6}, "In 5p": {"electrons_per_atom": 1.6, "centre_eV": null, "lower_mark_eV": null, "upper_mark_eV": -1.8}, "Ac 6d": {"electrons_per_atom": 1.9, "centre_eV": null, "lower_mark_eV": null, "upper_mark_eV": -0.8}, "Ac 5f": {"electrons_per_atom": 0.5, "centre_eV": -2.17, "lower_mark_eV": -10.0, "upper_mark_eV": -0.2}, "S 3p": {"electrons_per_atom": 5.0, "centre_eV": -1.26, "lower_mark_eV": -3.0, "upper_mark_eV": -0.3}}, "shares_within_0.3_eV_of_the_valence_band_top_percent": {"S 3p": 90, "Ba 5d": 4, "Ac 5f": 2, "Ac 6d": 1, "the rest": 3}, "shares_within_0.3_eV_of_the_conduction_band_bottom_percent": {"In 5s": 39, "S 3p": 17, "Ba 5d": 15, "Ac 6d": 5, "the rest": 23}, "shares_of_the_highest_filled_state_percent": {"S 3p": 93, "Ac 5f": 3, "the rest": 4}, "shares_of_the_lowest_empty_state_percent": {"In 5s": 38, "Ba 5d": 11, "S 3p": 11, "Ac 6d": 6, "the rest": 35}}, "structure": {"cell": {"a": 12.151, "c": 14.422}, "sites": [["Ba", "18e", 0.3781, 0, 0.25], ["In", "6b", 0, 0, 0], ["Ac", "6a", 0, 0, 0.25], ["S", "36f", 0.0284, 0.1894, 0.3912]], "relaxed_in": "r²SCAN+rVV10", "starting_structure": "a guess, made by putting other elements into another crystal's structure, and relaxing or resizing it with learned potentials"}, "ground_state": {"method": "r²SCAN+rVV10", "program": "our DFT code", "energy_above_hull_meV_per_atom": 0, "magnetic_order": "none"}, "notes_on_the_results": {"notes": ["Part of In 5p lies far down, among the s bands, which pull its lower mark down to −12.8 eV, and can pull its centre too, which comes out at −5.85 eV, so neither is given as a value.", "Part of Ac 6d lies far down, among the s bands, which pull its lower mark down to −11.4 eV, and can pull its centre too, which comes out at −3.58 eV, so neither is given as a value.", "The highest energy at which Ba 5p holds most of the states is −11.15 eV, with no empty range between that and the next filled states."]}, "run_times": {"this_property": ["Our DFT code, r²SCAN+rVV10 single point with density of states, 2 runs (22 atoms, 3×3×3 k-mesh, 7×7×7 k-mesh for the density of states): 23 to 44 s each on 16 vCPUs.", "Of these, the runs added for the analysis of the shells (methods run: r²SCAN+rVV10) used 12 vCPU-minutes.", "Of these, the runs added for the analysis of the band edges (methods run: r²SCAN+rVV10) used 6.1 vCPU-minutes.", "A calculation may also rest on runs that weren't added for it."]}}